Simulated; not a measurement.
{"property": "nucleation of a metal on a surface: a small cluster, flat against heaped", "metal": "Mg", "atoms": 4, "substrate": "Ti(0001)", "series": ["Mg clusters on Ti(0001), by the number of atoms", "Clusters of 4 atoms on Ti(0001), by the metal", "Clusters of 4 Mg atoms, by the substrate"], "slab": "The slab was cut from the bulk crystal, and its lowest 32 atoms are held. Its cell has 64 atoms.", "method": "Plane-wave PAW DFT, with a dipole correction, a 3×3 k-mesh and 0.15 eV of Gaussian smearing, from which the energies are extrapolated to none. PBEsol (cutoff 420 eV) chose the structures. r²SCAN+rVV10 (450 eV) and RPBE (420 eV) relaxed those again wherever they give a value, with no wider search. Each of these has its own lattice constant, with r²SCAN+rVV10's c/a. In the DFT code each final energy had a search for lower electronic states with collinear spins, which doesn't try every magnetic order. There is no spin–orbit, zero-point or thermal term, and no vibrations were calculated. The free atom is in each method's lowest state, which needn't be the real atom's.", "search": "The learned potentials PET-MAD-S v1.6.0 and PET-OMat-S v1.0.0 (with D3) relaxed 240 random, grown and altered starts, and any that split or came within 4.3 Å of its periodic image was dropped. PBEsol at 420 eV on a 2×2 k-mesh shifted off Γ began to relax 16 of their low structures, and went on with 8, of which 2 had the full settings. A potential also chose some of the relaxations' steps, but every structure here ends on DFT's own forces (at most 0.06 eV/Å, or 0.08 in the other relaxed methods). The lone adatom was relaxed from a structure that another search had found.", "definitions": "A cluster is heaped if an atom sits on top of others, or stands over 1.2 Å above one and clearly further from the slab, so an upright one counts. Any other is called flat, and can be tilted, puckered or even three-dimensional. Either may be a saddle. One under which a bond of the slab has parted counts apart, as reacted. Reactions, alloying and defects weren't searched for. But for their difference, the energies are of the lower of flat and heaped, and a positive binding is a gain.", "known_errors": "This method missed our own marks against measurements. In r²SCAN+rVV10, dimers' binding on metals had a median error of 47% (0.09 eV; always guessing the measured median gives 34%), too strong in 6 of 14, with the right sign in 10 of 11 changes over 0.1 eV. Lone atoms' binding, nearly all on metals, had a median error of 26% (0.53 eV; always guessing the measured median gives 15%), too strong in 21 of 26, with the right sign in 48 of 62 changes over 0.1 eV. Whether the flat cluster of six is the lower gave the observed wetting in 50 of 59 pairs, and wrongly said 'wets' in 9 and 'does not wet' in 0, while guessing that metals alone are wetted gets 50. No nitride, silica or passivated face was among these. A search of twice the effort from another seed, on 25 random pairs of this sort, ended over 0.1 eV lower for 8 of 129 structures and as much higher for 1 (by at most 1.2 eV, or 11% of that one's binding against free atoms). It found 6 forms that the first hadn't, and missed 3. With a denser mesh (and a metal one layer thicker) or a wider sheet, the binding per atom of 12 clusters of four against free atoms moved by at most 0.09 eV (2%). Heaped less flat moved by at most 0.11 eV (10% of its mean size), but for one case whose new search missed the lowest heap, by 2.0 eV.", "doubts": ["Some of these results are doubtful; see the notes after them."], "energies_eV": {"heaped less flat, for the whole cluster (positive if flat is lower)": {"PBEsol": 1.43, "r²SCAN+rVV10": 1.29, "RPBE": 1.04}, "binding per atom, against lone adatoms": {"PBEsol": 0.0, "r²SCAN+rVV10": -0.08, "RPBE": -0.01}, "binding of the last atom, against a lone adatom": {"PBEsol": -0.02, "r²SCAN+rVV10": -0.11, "RPBE": -0.01}, "energy per atom over the bulk metal": {"PBEsol": -0.45, "r²SCAN+rVV10": -0.24, "RPBE": -0.29}, "binding per atom, against free atoms": {"PBEsol": 2.17, "r²SCAN+rVV10": 2.06, "RPBE": 1.62}, "binding against two clusters, of 2 and 2 atoms": {"PBEsol": 0.06, "RPBE": 0.05}}, "agreement_on_the_sign": {"heaped less flat, for the whole cluster (positive if flat is lower)": "all 3 methods agree", "binding per atom, against lone adatoms": "too close to tell, as a value is within 0.04 eV of zero"}, "changes_of_form": ["Of the heaped structures that PBEsol followed, 5 became flat. So the one that is given may be barely stable, or a saddle."], "structures_in_PBEsol": {"surface_cell_ang": [[11.6, 0.0], [5.8, 10.05]], "flat": {"shape": "planar", "raised_atoms": 0, "distances_between_neighbours_ang": [3.24, 3.31, 3.35, 3.59], "each_atom's_nearest_in_the_slab_ang": ["Ti 2.67, Ti 2.93", "Ti 2.68, Ti 2.90", "Ti 2.67, Ti 2.97", "Ti 2.82, Ti 2.85"], "heights_over_the_clean_slab's_highest_atom_but_H_ang": [2.26, 2.28, 2.2, 2.39], "largest_move_of_a_slab_atom_but_H_ang": 0.3, "atoms'_Hirshfeld_moments_muB": [0.0, 0.0, 0.0, 0.0], "moment_of_the_cell_muB": 11.6, "work_function_eV": 3.34, "binding_within_the_cluster_lifted_off_and_frozen_eV": 0.92, "binding_of_that_frozen_cluster_to_the_slab_eV": 7.74, "distance_to_its_periodic_image_ang": 5.8, "atoms_from_its_middle_ang": ["Mg -0.41 -2.85 -0.02", "Mg 2.65 -0.95 0.00", "Mg -1.85 3.34 -0.08", "Mg -0.39 0.46 0.11"], "nearest_slab_atoms_ang": ["Ti -0.88 -3.47 -2.57", "Ti -2.37 4.20 -2.56", "Ti 3.48 -0.93 -2.55", "Ti -0.94 1.69 -2.37", "Ti 0.64 -1.04 -2.09", "Ti 2.00 -3.40 -2.12", "Ti 0.50 4.09 -2.18", "Ti -2.27 -0.96 -2.15", "Ti -3.73 1.67 -2.17", "Ti 1.90 1.49 -2.16"]}, "heaped": {"shape": "three-dimensional", "raised_atoms": 1, "distances_between_neighbours_ang": [3.08, 3.09, 3.09, 3.48, 3.53, 3.53], "each_atom's_nearest_in_the_slab_ang": ["Ti 2.80, Ti 2.99, Ti 3.00", "Ti 2.80, Ti 2.99, Ti 2.99", "Ti 2.80, Ti 2.98, Ti 3.00", "Ti 4.94"], "heights_over_the_clean_slab's_highest_atom_but_H_ang": [2.33, 2.33, 2.33, 4.66], "largest_move_of_a_slab_atom_but_H_ang": 0.13, "atoms'_Hirshfeld_moments_muB": [0.0, 0.0, 0.0, 0.0], "moment_of_the_cell_muB": 12.6, "work_function_eV": 3.46, "binding_within_the_cluster_lifted_off_and_frozen_eV": 1.59, "binding_of_that_frozen_cluster_to_the_slab_eV": 5.64, "distance_to_its_periodic_image_ang": 8.1, "atoms_from_its_middle_ang": ["Mg -1.77 -1.01 -0.58", "Mg 1.76 -1.00 -0.58", "Mg 0.02 2.02 -0.58", "Mg -0.02 -0.01 1.75"], "nearest_slab_atoms_ang": ["Ti -2.91 -1.68 -3.05", "Ti 2.92 -1.68 -3.04", "Ti 0.00 3.37 -3.04", "Ti 1.44 0.83 -2.92", "Ti -1.43 0.83 -2.92", "Ti 0.00 -1.65 -2.92"]}}, "lone_adatom": {"binding_against_the_free_atom_eV": {"PBEsol": 2.17, "r²SCAN+rVV10": 2.14, "RPBE": 1.64}, "in_PBEsol": {"each_atom's_nearest_in_the_slab_ang": ["Ti 2.55"], "heights_over_the_clean_slab's_highest_atom_but_H_ang": [2.2], "largest_move_of_a_slab_atom_but_H_ang": 0.35, "atoms'_Hirshfeld_moments_muB": [0.0], "moment_of_the_cell_muB": 15.0, "work_function_eV": 3.97}}, "free_atom's_unpaired_electrons": {"PBEsol": 0.0, "r²SCAN+rVV10": 0.0, "RPBE": 0.0}, "bulk_metal_cohesive_energy_eV": {"PBEsol": 1.72, "r²SCAN+rVV10": 1.82, "RPBE": 1.33}, "clean_slab_in_PBEsol": {"work_function_eV": 4.47}, "other_runs": "Those of the lone adatom, the clean slab and the other references are in this pair's record of two atoms, and each smaller cluster's in its own.", "notes_on_the_results": {"doubts": ["With 4 Mg a learned potential gave a lower structure that came too near its periodic image, such as an endless chain, so a larger cell may hold a lower and longer shape.", "The program questioned the state or energy of the lone adatom in PBEsol (unconfirmed_state), the flat cluster of 3 in PBEsol (unconfirmed_state), the flat cluster in PBEsol (unconfirmed_state), the heaped cluster in PBEsol (unconfirmed_state) and the clean slab in PBEsol (unconfirmed_state).", "The clean slab is magnetic in PBEsol, r²SCAN+rVV10 and RPBE, which may be an artefact, and the energies there include whatever of that magnetism the metal quenches."]}, "run_times": ["search for a cluster's structures on the learned potential PET-MAD-S v1.6.0 (68 atoms): 652 s on 8 vCPUs (AMD EPYC).", "search for a cluster's structures on the learned potential PET-OMat-S v1.0.0 (68 atoms): 264 s on 8 vCPUs (Intel Xeon).", "PBEsol points of a first look at a cluster (first steps chosen on PET-MAD-S v1.6.0, corrected to them), in the DFT code, 6 runs (68 atoms): 19 to 30 s each on one H100.", "PBEsol points of a first look at a cluster (first steps chosen on PET-OMat-S v1.0.0, corrected to them), in the DFT code, 10 runs (68 atoms): 17 to 41 s each on one H100.", "PBEsol points that relax a cluster (first steps chosen on PET-MAD-S v1.6.0, corrected to them), in the DFT code, 3 runs (68 atoms): 17 to 39 s each on one H100.", "PBEsol points that relax a cluster (first steps chosen on PET-OMat-S v1.0.0, corrected to them), in the DFT code, 3 runs (68 atoms): 18 to 40 s each on one H100.", "PBEsol points that relax a cluster, with the search for lower states (first steps chosen on PET-MAD-S v1.6.0, corrected to them), in the DFT code (68 atoms): 64 s on one H100.", "PBEsol points that relax a cluster, with the search for lower states (first steps chosen on PET-OMat-S v1.0.0, corrected to them), in the DFT code (68 atoms): 80 s on one H100.", "r²SCAN+rVV10 points that relax a cluster, with the search for lower states (first steps chosen on PET-MAD-S v1.6.0, corrected to them), in the DFT code (68 atoms): 57 s on one H100.", "RPBE points that relax a cluster, with the search for lower states (first steps chosen on PET-MAD-S v1.6.0, corrected to them), in the DFT code (68 atoms): 36 s on one H100.", "PBEsol single points of a cluster lifted off its slab, with the search for lower states, in the DFT code, 2 runs (4 atoms): 11 to 13 s each on one H100.", "r²SCAN+rVV10 points that relax a cluster, with the search for lower states (first steps chosen on PET-OMat-S v1.0.0, corrected to them), in the DFT code (68 atoms): 45 s on one H100.", "RPBE points that relax a cluster, with the search for lower states (first steps chosen on PET-OMat-S v1.0.0, corrected to them), in the DFT code (68 atoms): 34 s on one H100."]}